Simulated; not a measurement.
{"material": "C2/m MgV₂O₆(001) on P-3m1 SrMg₂Sb₂(0001)", "family": "junctions of semiconductors and insulators", "design": {"substrate": "SrMg2Sb2", "film": "MgV2O6", "fit": 1}, "method": "One abrupt interface between two stoichiometric slabs in vacuum, at 0 K, with the film strained to the substrate. Indices are on the axes of each space group's standard setting. Each crystal was relaxed beforehand in r²SCAN+rVV10 in VASP. The learned potential PET-MAD ranked its faces and endings, and with D3 chose the arrangement, and but for magnetic metals and some other magnets set the film's thinning and inner displacements and each slab's far face, which DFT holds as they are. r²SCAN+rVV10 in our DFT code (PAW, 480 eV, dipole correction) relaxed up to 6 Å on each side of the interface, and the same atoms of each slab alone, for up to three pairs of endings. The values are those of the pair with the highest work of separation less the cost of its two cuts, which is the potential's less what the bare slabs gain in DFT. Band edges are those of the unstrained bulk crystals in HSE06, plus any spin–orbit shift from r²SCAN in VASP, lined up by the atoms' potentials in each slab's middle, and followed to the interface along any field there.", "check_against_measurements": {"summary": "The valence offsets were compared with published measurements on 103 pairs, whatever face was measured, and the conduction offsets on 40, many of them derived from measured gaps. They were 0.91 and 0.93 eV off (root mean square). Half of the valence offsets were within 0.38 eV, but 19 missed by over 1 eV, and the worst by 3.9 eV. Sorted afterwards, those with a face that is said to be made neutral by a partly filled plane, or with a warning of a field, did no better than predicting no change, and those with a gap of over 6 eV were about 1.2 eV off. The work and the dipole are unchecked. About a fifth of the library was added after this comparison: most of its magnets, ordered alloys and semimetals, every crystal of over 24 atoms, and those with Pr, Nd or a noble gas.", "properties": {"valence offset": {"bar": "missed, with a mean error in a change of 0.92 eV, against a bar of 0.35 and 1.76 for predicting no change", "least_change_taken_as_resolved": "0.95 eV"}, "conduction offset": {"bar": "missed, with a mean error in a change of 0.70 eV, against a bar of 0.35 and 1.42 for predicting no change", "least_change_taken_as_resolved": "0.95 eV"}}}, "known_limit": "Our DFT code often warns that a k-mesh, which is shifted off Γ, lacks the crystal's symmetry. For 107 bulk crystals with that warning, the HSE06 gaps were within 0.1 eV of VASP's. Its effect on the slabs is untested.", "warnings": ["Nothing tests how far the two crystals would react in time, or whether this interface could be grown. Other faces, endings or oxygen contents can give very different values."], "caution": "Some of these results are doubtful; see the notes after them.", "substrate": {"formula": "SrMg2Sb2", "space_group": "P-3m1", "lattice_lengths_A": [4.714, 4.714, 7.824], "face": "(0001)", "cells_in_the_ending": 1, "outer_planes_before_relaxing": "Mg, Sb at 0.9 Å, Sr at 2.9 Å", "on_the_relaxed_bare_face": "each element's outermost atom lies at a depth of 0.0 Å for Mg, 0.6 Å for Sb and 2.7 Å for Sr", "hse06_gap_eV": 1.29, "r2scan_rvv10_gap_without_spin_orbit_coupling_eV": 1.3, "spin_orbit_coupling_included": true, "bare_ionisation_energy_eV": 4.08, "bare_electron_affinity_eV": 2.78}, "film": {"formula": "MgV2O6", "space_group": "C2/m", "lattice_lengths_A": [9.242, 3.469, 6.634], "face": "(001)", "cells_in_the_ending": 1, "outer_planes_before_relaxing": "O, V at 0.5 Å, O at 0.9 Å, O at 2.0 Å", "on_the_relaxed_bare_face": "each element's outermost atom lies at a depth of 0.0 Å for O, 0.6 Å for V and 2.7 Å for Mg", "note": "The lattice lengths are the unstrained crystal's, and the bare levels the strained film's.", "hse06_gap_eV": 3.98, "r2scan_rvv10_gap_without_spin_orbit_coupling_eV": 2.85, "spin_orbit_coupling_included": false, "bare_ionisation_energy_eV": 7.81, "bare_electron_affinity_eV": 3.82}, "fit": "6 cells of MgV₂O₆(001) on 5 of SrMg₂Sb₂(0001), with [1-10] along [11-20], in 96.2 Å² and 237 atoms; the film is strained by +4.8% and −4.5% in the plane and −0.1% along its normal", "values": {"valence_offset_eV": -3.47, "conduction_offset_eV": -0.78, "work_of_separation_J_per_m2": 1.25, "shortest_distance_across_A": 1.99, "interface_dipole_eV": 0.26, "alignment": "staggered (type II), with the lower conduction edge in MgV₂O₆ and the higher valence edge in SrMg₂Sb₂"}, "standard_errors": {}, "definitions": {"valence_offset_eV": "The film's valence edge less the substrate's.", "conduction_offset_eV": "The film's conduction edge less the substrate's.", "work_of_separation_J_per_m2": "The energy to part the interface into two relaxed slabs, with the film still strained.", "shortest_distance_across_A": "The shortest distance between an atom of the substrate and one of the film.", "interface_dipole_eV": "How far joining raises the film's levels against the substrate's, from where a common vacuum level puts them."}, "search": ["the learned potential PET-MAD, with D3's dispersion, relaxed 32 placings, and has a work of separation of 1.39 J/m² for this one", "SrMg₂Sb₂ ends, before relaxing and in one cell of its face, in Mg, Sb at 0.9 Å, Sr at 2.9 Å", "MgV₂O₆ ends, before relaxing and in one cell of its face, in O, V at 0.5 Å, O at 0.9 Å, O at 2.0 Å"], "other_endings": [], "bonding": "shortest distance across 1.99 Å (O–Mg, the film's atom first); contacts within 1.17 times their covalent radii and 0.7 Å of both atoms' shortest: O–Mg 8.3 per nm² at 1.99–2.23 Å, V–Sb 3.1 per nm² at 2.59–3.28 Å", "structure": {"cell_A": [[4.714, 0.0, 0.0], [-2.357, 20.41, 0.0], [0.0, 0.0, 53.76]], "symbols": "Mg Sb Sr Sb Mg Mg Sb Sr Sb Mg Mg Sb Sr Sb Mg Mg Sb Sr Sb Mg Mg Sb Sr Sb Mg Mg Sb Sr Sb Mg Mg Sb Sr Sb Mg Mg Sb Sr Sb Mg Mg Sb Sr Sb Mg Mg Sb Sr Sb Mg Mg Sb Sr Sb Mg Mg Sb Sr Sb Mg Mg Sb Sr Sb Mg Mg Sb Sr Sb Mg Mg Sb Sr Sb Mg O V O O Mg O O V O O V O O Mg O O V O O V O O Mg O O V O O V O O Mg O O V O O V O O Mg O O V O O V O O Mg O O V O O V O O Mg O O V O O V O O Mg O O V O O V O O Mg O O V O O V O O Mg O O V O O V O O Mg O O V O O V O O Mg O O V O O V O O Mg O O V O O V O O Mg O O V O O V O O Mg O O V O O V O O Mg O O V O O V O O Mg O O V O O V O O Mg O O V O", "substrate_atoms": 75, "positions_from_the_learned_potential_A": [[2.35, 1.36, 6.63], [-0.0, 2.72, 7.19], [0.0, 0.0, 9.29], [2.36, 1.36, 11.28], [-0.0, 2.72, 12.18], [2.36, 1.36, 14.18], [-0.0, 2.72, 15.08], [0.0, 0.0, 17.1], [2.36, 1.36, 19.11], [-0.0, 2.72, 20.01], [2.36, 1.36, 22.01], [-0.0, 2.72, 22.91], [-2.32, 20.31, 25.01], [2.44, 1.32, 26.64], [0.08, 2.65, 27.42], [-0.0, 5.45, 6.63], [2.35, 6.81, 7.19], [2.36, 4.08, 9.29], [-0.0, 5.44, 11.28], [2.36, 6.8, 12.18], [-0.0, 5.44, 14.18], [2.36, 6.8, 15.08], [2.36, 4.08, 17.1], [-0.0, 5.44, 19.11], [2.36, 6.8, 20.01], [-0.0, 5.44, 22.01], [2.36, 6.8, 22.91], [2.39, 4.03, 24.84], [0.05, 5.37, 26.72], [2.4, 6.72, 27.41], [2.35, 9.53, 6.63], [-0.0, 10.89, 7.19], [0.0, 8.17, 9.29], [2.36, 9.52, 11.28], [-0.0, 10.89, 12.18], [2.36, 9.52, 14.18], [-0.0, 10.89, 15.08], [-0.0, 8.16, 17.1], [2.36, 9.52, 19.11], [-0.0, 10.89, 20.01], [2.36, 9.52, 22.01], [-0.0, 10.89, 22.91], [-0.0, 8.17, 24.87], [2.32, 9.57, 26.67], [-0.01, 10.95, 27.62], [-0.0, 13.61, 6.63], [2.35, 14.97, 7.19], [2.36, 12.25, 9.29], [-0.0, 13.61, 11.28], [2.36, 14.97, 12.18], [-0.0, 13.61, 14.18], [2.36, 14.97, 15.08], [2.36, 12.25, 17.1], [-0.0, 13.61, 19.11], [2.36, 14.97, 20.01], [-0.0, 13.61, 22.01], [2.36, 14.97, 22.91], [2.33, 12.3, 24.92], [-0.04, 13.7, 26.9], [2.17, 14.97, 28.21], [2.35, 17.69, 6.63], [-0.0, 19.05, 7.19], [0.0, 16.33, 9.29], [2.36, 17.69, 11.28], [-0.0, 19.05, 12.18], [2.36, 17.69, 14.18], [-0.0, 19.05, 15.08], [-0.0, 16.33, 17.1], [2.36, 17.69, 19.11], [-0.0, 19.05, 20.01], [2.36, 17.69, 22.01], [-0.0, 19.05, 22.91], [-0.13, 16.44, 25.16], [2.09, 17.74, 27.48], [-0.12, 20.05, 29.05], [1.43, 9.59, 47.13], [2.24, 11.28, 46.54], [-1.02, 10.72, 46.1], [1.44, 11.57, 45.11], [-0.11, 10.24, 44.38], [2.98, 9.02, 43.68], [0.74, 9.9, 42.6], [2.25, 9.28, 42.22], [3.04, 10.92, 41.74], [-1.01, 8.73, 40.89], [-0.2, 10.34, 40.42], [1.33, 9.8, 40.03], [-0.9, 10.57, 38.93], [2.21, 9.33, 38.28], [1.77, 11.5, 37.63], [3.08, 8.87, 36.52], [-0.1, 8.32, 36.13], [0.7, 9.94, 35.67], [2.54, 11.15, 34.81], [2.18, 9.36, 34.42], [3.7, 8.76, 34.08], [1.47, 9.64, 32.94], [-0.1, 8.28, 32.44], [-0.69, 10.57, 31.82], [1.79, 11.29, 30.57], [3.28, 10.67, 30.35], [3.12, 9.01, 29.71], [2.61, 12.99, 47.13], [-1.29, 14.68, 46.54], [0.16, 14.12, 46.1], [2.62, 14.97, 45.11], [1.07, 13.65, 44.38], [-0.56, 12.42, 43.68], [1.92, 13.3, 42.6], [-1.29, 12.68, 42.22], [-0.49, 14.32, 41.74], [0.17, 12.13, 40.89], [0.98, 13.74, 40.42], [2.51, 13.2, 40.03], [0.28, 13.97, 38.93], [-1.33, 12.73, 38.28], [2.95, 14.9, 37.63], [-0.45, 12.28, 36.52], [1.08, 11.72, 36.13], [1.88, 13.34, 35.67], [-0.99, 14.55, 34.81], [-1.4, 12.77, 34.36], [0.13, 12.21, 34.01], [2.59, 13.1, 32.87], [1.02, 11.68, 32.35], [0.46, 13.62, 31.31], [2.87, 14.35, 30.08], [-0.28, 13.77, 29.84], [-0.54, 11.89, 29.36], [-0.92, 16.39, 47.13], [-0.11, 18.09, 46.54], [1.34, 17.52, 46.1], [-0.92, 18.38, 45.11], [2.25, 17.05, 44.38], [0.62, 15.82, 43.68], [-1.62, 16.7, 42.6], [-0.11, 16.08, 42.22], [0.69, 17.72, 41.74], [1.35, 15.53, 40.89], [2.16, 17.15, 40.42], [-1.03, 16.6, 40.03], [1.46, 17.37, 38.93], [-0.15, 16.14, 38.28], [-0.58, 18.31, 37.63], [0.73, 15.68, 36.52], [2.25, 15.13, 36.13], [-1.65, 16.75, 35.67], [0.19, 17.95, 34.81], [-0.18, 16.15, 34.33], [1.31, 15.56, 33.87], [-0.92, 16.39, 32.82], [2.23, 15.03, 32.1], [2.05, 17.07, 31.07], [-0.19, 18.39, 30.23], [0.96, 17.17, 29.79], [0.48, 15.49, 29.46], [0.26, 19.79, 47.13], [3.42, 1.08, 46.54], [0.16, 0.51, 46.1], [2.62, 1.37, 45.11], [1.07, 0.04, 44.38], [1.8, 19.22, 43.68], [-0.44, 20.11, 42.6], [1.07, 19.48, 42.22], [4.22, 0.72, 41.74], [-2.18, 18.93, 40.89], [0.98, 0.14, 40.42], [0.15, 20.0, 40.03], [0.28, 0.36, 38.93], [1.03, 19.54, 38.28], [2.95, 1.3, 37.63], [1.9, 19.08, 36.52], [-1.28, 18.53, 36.13], [-0.47, 20.15, 35.67], [3.72, 0.95, 34.81], [0.98, 19.57, 34.31], [2.44, 18.94, 33.79], [0.15, 19.81, 32.85], [-1.23, 18.31, 32.11], [0.5, 0.96, 31.64], [2.85, 1.1, 30.37], [4.55, 1.31, 30.18], [0.3, 0.1, 29.12], [3.79, 2.79, 47.13], [-0.11, 4.48, 46.54], [1.34, 3.91, 46.1], [3.8, 4.77, 45.11], [2.25, 3.44, 44.38], [0.62, 2.21, 43.68], [3.1, 3.1, 42.6], [-0.11, 2.47, 42.22], [0.69, 4.12, 41.74], [1.35, 1.92, 40.89], [2.16, 3.54, 40.42], [3.69, 2.99, 40.03], [1.46, 3.76, 38.93], [-0.15, 2.53, 38.28], [4.13, 4.7, 37.63], [0.73, 2.07, 36.52], [2.25, 1.52, 36.13], [3.06, 3.14, 35.67], [0.19, 4.35, 34.81], [-0.21, 2.61, 34.34], [1.3, 2.03, 33.97], [3.73, 2.93, 32.86], [2.32, 1.42, 32.35], [1.98, 4.18, 31.06], [-0.32, 5.26, 30.5], [0.98, 4.62, 29.82], [0.32, 2.89, 29.38], [0.26, 6.19, 47.13], [1.06, 7.88, 46.54], [2.52, 7.32, 46.1], [0.26, 8.17, 45.11], [3.42, 6.84, 44.38], [1.8, 5.61, 43.68], [-0.44, 6.5, 42.6], [1.07, 5.88, 42.22], [1.87, 7.52, 41.74], [2.53, 5.33, 40.89], [3.34, 6.94, 40.42], [0.15, 6.39, 40.03], [2.63, 7.17, 38.93], [1.03, 5.93, 38.28], [0.6, 8.1, 37.63], [1.9, 5.47, 36.52], [3.43, 4.92, 36.13], [-0.47, 6.54, 35.67], [1.37, 7.75, 34.81], [1.02, 5.96, 34.42], [2.52, 5.34, 34.02], [0.29, 6.25, 32.94], [3.4, 5.07, 32.27], [2.88, 7.18, 31.81], [0.69, 8.17, 30.65], [2.2, 7.63, 30.36], [2.02, 6.21, 29.29]], "relaxed_positions_A": [[2.35, 1.36, 6.63], [-0.0, 2.72, 7.19], [0.0, 0.0, 9.29], [2.36, 1.36, 11.28], [0.0, 2.72, 12.18], [2.36, 1.36, 14.18], [0.0, 2.72, 15.08], [0.0, 0.0, 17.1], [2.36, 1.36, 19.11], [0.0, 2.72, 20.01], [2.36, 1.36, 22.01], [0.0, 2.72, 22.91], [-2.32, 20.36, 24.93], [2.44, 1.29, 26.68], [0.09, 2.6, 27.45], [-0.0, 5.45, 6.63], [2.35, 6.81, 7.19], [2.36, 4.08, 9.29], [0.0, 5.44, 11.28], [2.36, 6.8, 12.18], [0.0, 5.44, 14.18], [2.36, 6.8, 15.08], [2.36, 4.08, 17.1], [0.0, 5.44, 19.11], [2.36, 6.8, 20.01], [0.0, 5.44, 22.01], [2.36, 6.8, 22.91], [2.39, 4.02, 24.83], [0.06, 5.35, 26.79], [2.4, 6.74, 27.44], [2.35, 9.53, 6.63], [-0.0, 10.89, 7.19], [0.0, 8.17, 9.29], [2.36, 9.52, 11.28], [0.0, 10.89, 12.18], [2.36, 9.52, 14.18], [0.0, 10.89, 15.08], [0.0, 8.16, 17.1], [2.36, 9.52, 19.11], [0.0, 10.89, 20.01], [2.36, 9.52, 22.01], [0.0, 10.89, 22.91], [0.0, 8.19, 24.88], [2.33, 9.59, 26.76], [0.02, 10.97, 27.65], [-0.0, 13.61, 6.63], [2.35, 14.97, 7.19], [2.36, 12.25, 9.29], [0.0, 13.61, 11.28], [2.36, 14.97, 12.18], [0.0, 13.61, 14.18], [2.36, 14.97, 15.08], [2.36, 12.25, 17.1], [0.0, 13.61, 19.11], [2.36, 14.97, 20.01], [0.0, 13.61, 22.01], [2.36, 14.97, 22.91], [2.32, 12.26, 24.89], [-0.08, 13.74, 26.95], [2.14, 14.95, 28.23], [2.35, 17.69, 6.63], [-0.0, 19.05, 7.19], [0.0, 16.33, 9.29], [2.36, 17.69, 11.28], [0.0, 19.05, 12.18], [2.36, 17.69, 14.18], [0.0, 19.05, 15.08], [0.0, 16.33, 17.1], [2.36, 17.69, 19.11], [0.0, 19.05, 20.01], [2.36, 17.69, 22.01], [0.0, 19.05, 22.91], [-0.09, 16.43, 25.05], [2.03, 17.72, 27.53], [-0.12, 20.08, 29.07], [1.45, 9.59, 47.16], [2.25, 11.28, 46.58], [-1.0, 10.72, 46.13], [1.45, 11.57, 45.14], [-0.1, 10.25, 44.41], [2.99, 9.02, 43.72], [0.75, 9.9, 42.63], [2.26, 9.28, 42.25], [3.06, 10.92, 41.77], [-0.99, 8.73, 40.92], [-0.19, 10.34, 40.45], [1.34, 9.8, 40.06], [-0.89, 10.57, 38.96], [2.22, 9.33, 38.31], [1.79, 11.5, 37.66], [3.1, 8.87, 36.56], [-0.09, 8.32, 36.17], [0.72, 9.94, 35.7], [2.56, 11.15, 34.85], [2.2, 9.38, 34.44], [3.72, 8.76, 34.12], [1.48, 9.65, 32.97], [-0.15, 8.35, 32.42], [-0.68, 10.51, 31.83], [1.79, 11.24, 30.58], [3.28, 10.63, 30.35], [3.13, 8.95, 29.74], [2.62, 12.99, 47.16], [-1.28, 14.69, 46.58], [0.17, 14.12, 46.13], [2.63, 14.98, 45.14], [1.08, 13.65, 44.41], [-0.54, 12.42, 43.72], [1.93, 13.3, 42.63], [-1.27, 12.68, 42.25], [-0.48, 14.32, 41.77], [0.18, 12.13, 40.92], [0.99, 13.75, 40.45], [2.52, 13.2, 40.06], [0.29, 13.97, 38.96], [-1.32, 12.73, 38.31], [2.96, 14.9, 37.66], [-0.44, 12.28, 36.56], [1.09, 11.73, 36.17], [1.89, 13.35, 35.7], [-0.98, 14.55, 34.85], [-1.38, 12.8, 34.37], [0.15, 12.2, 34.03], [2.61, 13.09, 32.89], [0.97, 11.72, 32.31], [0.47, 13.59, 31.34], [2.84, 14.32, 30.09], [-0.29, 13.78, 29.86], [-0.54, 11.87, 29.42], [-0.91, 16.39, 47.16], [-0.1, 18.09, 46.58], [1.35, 17.52, 46.13], [-0.91, 18.38, 45.14], [2.26, 17.05, 44.41], [0.63, 15.82, 43.72], [-1.6, 16.71, 42.63], [-0.1, 16.08, 42.25], [0.7, 17.73, 41.77], [1.36, 15.53, 40.92], [2.17, 17.15, 40.45], [-1.02, 16.6, 40.06], [1.47, 17.37, 38.96], [-0.14, 16.14, 38.31], [-0.57, 18.31, 37.66], [0.74, 15.68, 36.56], [2.27, 15.13, 36.17], [-1.64, 16.75, 35.7], [0.2, 17.96, 34.85], [-0.16, 16.17, 34.34], [1.32, 15.56, 33.88], [-0.9, 16.4, 32.85], [2.16, 15.03, 32.04], [2.04, 17.05, 31.11], [-0.2, 18.42, 30.26], [0.93, 17.18, 29.82], [0.43, 15.49, 29.55], [0.27, 19.8, 47.16], [3.43, 1.08, 46.58], [0.17, 0.51, 46.13], [2.63, 1.37, 45.14], [1.08, 0.04, 44.41], [1.81, 19.22, 43.72], [-0.42, 20.11, 42.63], [1.08, 19.48, 42.25], [4.24, 0.72, 41.77], [-2.17, 18.93, 40.92], [0.99, 0.14, 40.45], [0.16, 20.0, 40.06], [0.29, 0.36, 38.96], [1.04, 19.54, 38.31], [2.96, 1.3, 37.66], [1.92, 19.08, 36.56], [-1.27, 18.53, 36.17], [-0.46, 20.15, 35.7], [3.74, 0.95, 34.85], [1.0, 19.58, 34.32], [2.46, 18.93, 33.82], [0.17, 19.82, 32.88], [-1.27, 18.31, 32.09], [0.49, 0.93, 31.69], [2.85, 1.12, 30.4], [4.55, 1.32, 30.22], [0.29, 0.12, 29.14], [3.8, 2.79, 47.16], [-0.1, 4.48, 46.58], [1.35, 3.92, 46.13], [3.81, 4.77, 45.14], [2.26, 3.44, 44.41], [0.63, 2.21, 43.72], [3.11, 3.1, 42.63], [-0.1, 2.48, 42.25], [0.7, 4.12, 41.77], [1.36, 1.93, 40.92], [2.17, 3.54, 40.45], [3.7, 2.99, 40.06], [1.47, 3.77, 38.96], [-0.14, 2.53, 38.31], [4.14, 4.7, 37.66], [0.74, 2.07, 36.56], [2.27, 1.52, 36.17], [3.07, 3.14, 35.7], [0.2, 4.35, 34.85], [-0.19, 2.62, 34.36], [1.32, 2.03, 33.99], [3.74, 2.92, 32.9], [2.31, 1.43, 32.34], [1.98, 4.18, 31.1], [-0.33, 5.27, 30.51], [0.98, 4.61, 29.85], [0.33, 2.89, 29.41], [0.27, 6.19, 47.16], [1.08, 7.88, 46.58], [2.53, 7.32, 46.13], [0.27, 8.17, 45.14], [3.44, 6.84, 44.41], [1.81, 5.62, 43.72], [-0.42, 6.5, 42.63], [1.08, 5.88, 42.25], [1.88, 7.52, 41.77], [2.54, 5.33, 40.92], [3.35, 6.94, 40.45], [0.16, 6.4, 40.06], [2.65, 7.17, 38.96], [1.04, 5.93, 38.31], [0.61, 8.1, 37.66], [1.92, 5.47, 36.56], [3.44, 4.92, 36.17], [-0.46, 6.54, 35.7], [1.38, 7.75, 34.85], [1.04, 5.98, 34.43], [2.53, 5.34, 34.05], [0.31, 6.26, 32.96], [3.38, 5.11, 32.26], [2.89, 7.17, 31.86], [0.69, 8.16, 30.68], [2.2, 7.6, 30.4], [2.0, 6.2, 29.32]], "largest_force_eV_per_A": 0.07}, "notes_on_the_results": {"warnings": ["The joined cell has rearranged, moving an atom of Mg in SrMg₂Sb₂ by 1.6 Å and an atom of O in MgV₂O₆ by 1.6 Å, and another search could end elsewhere.", "The crystals have begun to react or mix, and the values include that. These atoms have lost at least half of their shortest bonds to their own crystal, and are bonded to the other: 1 O of MgV₂O₆ (from V to Mg)."]}, "run_times": ["structure search with the learned potential PET-MAD and D3 (237 atoms): 715 s on 16 vCPUs (AMD EPYC).", "r²SCAN+rVV10 potentials and edges of a bulk crystal in our DFT code, 2 runs (5 to 9 atoms): 6 s each on 16 vCPUs (AMD EPYC).", "HSE06 band edges of a bulk crystal in our DFT code, 2 runs (5 to 9 atoms): 11 to 12 s each on 16 vCPUs (AMD EPYC, Intel Xeon).", "r²SCAN+rVV10 relaxation of a slab in our DFT code, 3 runs (75 to 237 atoms): 87 to 1,845 s each on 16 vCPUs (Intel Xeon).", "r²SCAN+rVV10 single point of a slab in our DFT code (237 atoms): 658 s on 60 vCPUs (Intel Xeon).", "r²SCAN+rVV10 single point of a slab in our DFT code, 2 runs (75 to 162 atoms): 128 to 270 s each on 16 vCPUs (Intel Xeon)."]}